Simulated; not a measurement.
{"formula": "Cd(NH3)2F2", "space_group": "C2/m", "property": "Bader charges", "method": {"name": "r²SCAN+rVV10, with Bader's analysis of the density", "program": "our DFT code", "known_error": "In our tests on over 100 crystals, our DFT code's and VASP's mean charges of an element differed by 0.01 e in the median, and by about 0.3 e at most, in perchlorates, where our DFT code's match a calculation with all the electrons."}, "notes": ["Sites are numbered by element in the order of the structure's list, and are given only where an element's atoms differ by 0.05 e or more.", "A Bader charge is not an oxidation state: in a salt it's usually smaller, and in an alloy it also counts how the atoms share the space.", "Our own script averages the atoms' charges, and gives any maximum of the density on a bond between two like atoms of a non-metal or metalloid to those atoms.", "The remaining notes are on the crystal's structure and ground state.", "The gap in r²SCAN+rVV10 is typically 20 to 30% too narrow, by our tests."], "values": {"mean_charges_e": {"Cd": 1.36, "N": -1.2, "H": 0.44, "F": -0.81}, "charges_of_unlike_sites_e": {"H1": 0.41, "H2": 0.46}, "mean_basin_volumes_Å3": {"Cd": 14.8, "N": 15.2, "H": 3.0, "F": 15.3}}, "structure": {"cell": {"a": 7.749, "b": 6.972, "c": 3.497, "beta": 97.49}, "sites": [["Cd", "2a", 0, 0, 0], ["N", "4i", 0.2926, 0, 0.0618], ["H", "4i", 0.3333, 0, 0.7976], ["H", "8j", 0.1505, 0.3828, 0.7956], ["F", "4h", 0, 0.2174, 0.5]], "relaxed_in": "r²SCAN+rVV10", "starting_structure": "a guess, made by putting other elements into another crystal's structure, and relaxing or resizing it with learned potentials"}, "ground_state": {"method": "r²SCAN+rVV10", "program": "our DFT code", "energy_above_hull_meV_per_atom": 0, "magnetic_order": "none"}, "run_times": {"this_property": ["Our DFT code, r²SCAN+rVV10 single point with Bader charges (11 atoms, 448 k-points): 8 s on 16 vCPUs (Intel Xeon)."]}}